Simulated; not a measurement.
{"series": "On fluorides and fluorinated surfaces, a metal atom takes 1 py", "what_changes": "the surface", "about": "These values are gathered from the members' own records, and the series may have further members that aren't given here. A pair of members is compared in the methods that have both. The methods disagree on it if two put it in opposite orders, each by more than any stated margin, and it's otherwise too close to tell if one is within that margin. Signs are counted likewise. A percentage is null where the mean size is within the margin. Agreement between methods doesn't show that they're right.", "quantities": [{"quantity": "the energy to take up the last ligand, in eV", "methods_and_checks": ["A model of a step in thermal atomic layer etching. Materials and reagents are varied systematically, so this pair needn't be a known or workable etch. Each value is the energy of its equation's right side less the left, so a large positive one is a very unfavourable step. What isn't in square brackets is a gas. Each gas is the one written molecule, though some would condense or form dimers, as those of Al and Ga do strongly. Plane-wave PAW DFT, with no zero-point terms. Learned potentials proposed the structures, r²SCAN+rVV10 converged them, and any other method is a single point on those. RPBE has no dispersion term, so can put a state that dispersion binds, as it does a large adsorbed molecule, far too high. This sort of step hasn't been checked against measurements on surfaces. With two or more ligands on the atom, one search alone can miss a far lower form. "], "members": [{"member": "BaF₂(111)", "note": "[surface] + pyridine → [Ba with 1 py]. py is pyridine.", "r²SCAN+rVV10": -0.56, "HSE06-D3(BJ)": -0.62, "rev-vdW-DF2": -0.46, "RPBE": 0.11, "ωB97M-V": -0.57}, {"member": "CaF₂(111)", "note": "[surface] + pyridine → [Ca with 1 py]. py is pyridine.", "HSE06-D3(BJ)": -0.74, "rev-vdW-DF2": -0.61, "RPBE": -0.13, "ωB97M-V": -0.68}, {"member": "CdF₂(111)", "note": "[surface] + pyridine → [Cd with 1 py]. py is pyridine.", "r²SCAN+rVV10": -1.07, "HSE06-D3(BJ)": -1.03, "rev-vdW-DF2": -0.95, "RPBE": -0.26, "ωB97M-V": -1.01}, {"member": "GaF₃(01-12) at its fivefold site", "note": "[surface] + pyridine → [Ga with 1 py]. py is pyridine.", "r²SCAN+rVV10": -2.3, "HSE06-D3(BJ)": -2.13, "rev-vdW-DF2": -2.03, "RPBE": -1.03, "ωB97M-V": -2.24}, {"member": "HfF₄(100)", "note": "[surface] + pyridine → [Hf with 1 py]. py is pyridine.", "r²SCAN+rVV10": -1.93, "HSE06-D3(BJ)": -1.81, "rev-vdW-DF2": -1.66, "RPBE": -0.56, "ωB97M-V": -1.93}, {"member": "HfF₄(100) with one added HfF₄ unit", "note": "[surface] + pyridine → [Hf with 1 py]. It starts from a rebuilt surface, 0.09 eV below the prepared one in r²SCAN+rVV10, in which the Hf atom has 6 F as neighbours. HSE06-D3(BJ), rev-vdW-DF2 and above all RPBE put the prepared surface below the rebuilt one, which shifts their values wherever only one side is rebuilt. With 1 py, 1 of the surface's own F has gone to a new site, and that state's energy includes this, on which the methods can differ much. py is pyridine.", "r²SCAN+rVV10": -1.74, "HSE06-D3(BJ)": -1.78, "rev-vdW-DF2": -1.64, "ωB97M-V": -1.66}, {"member": "InF₃(01-12)", "note": "[surface] + pyridine → [In with 1 py]. py is pyridine.", "r²SCAN+rVV10": -1.24, "HSE06-D3(BJ)": -1.13, "rev-vdW-DF2": -1.12, "RPBE": -0.33, "ωB97M-V": -1.2}, {"member": "LaF₃(0001)", "note": "[surface] + pyridine → [La with 1 py]. py is pyridine.", "r²SCAN+rVV10": -0.94, "HSE06-D3(BJ)": -0.98, "rev-vdW-DF2": -0.84, "RPBE": -0.19, "ωB97M-V": -0.96}, {"member": "LiF(100)", "note": "[surface] + pyridine → [Li with 1 py]. py is pyridine.", "r²SCAN+rVV10": -0.51, "HSE06-D3(BJ)": -0.63, "rev-vdW-DF2": -0.43, "RPBE": -0.04, "ωB97M-V": -0.5}, {"member": "MgF₂(110)", "note": "[surface] + pyridine → [Mg with 1 py]. py is pyridine.", "r²SCAN+rVV10": -1.52, "HSE06-D3(BJ)": -1.52, "rev-vdW-DF2": -1.36, "ωB97M-V": -1.5}, {"member": "NiF₂(110)", "note": "[surface] + pyridine → [Ni with 1 py]. py is pyridine.", "r²SCAN+rVV10": -2.01, "HSE06-D3(BJ)": -1.83, "rev-vdW-DF2": -1.85, "RPBE": -0.95, "ωB97M-V": -1.91}, {"member": "ScF₃(100) at its fivefold site", "note": "[surface] + pyridine → [Sc with 1 py]. py is pyridine. Its own record lists a doubt.", "r²SCAN+rVV10": -1.84, "HSE06-D3(BJ)": -1.81, "rev-vdW-DF2": -1.65, "RPBE": -0.93, "ωB97M-V": -1.85}, {"member": "ScF₃(100) at its sixfold site", "note": "[surface] + pyridine → [Sc with 1 py]. With 1 py, 1 of the surface's own F has gone to a new site, and that state's energy includes this, on which the methods can differ much. py is pyridine. By a learned potential, the surface with 1 py on its Sc atom is metastable by about 0.5 eV. Its own record lists a doubt.", "r²SCAN+rVV10": -1.46, "HSE06-D3(BJ)": -1.37, "rev-vdW-DF2": -1.22, "RPBE": -0.18}, {"member": "SnF₄(001)", "note": "[surface] + pyridine → [Sn with 1 py]. py is pyridine.", "r²SCAN+rVV10": -1.9, "HSE06-D3(BJ)": -1.67, "rev-vdW-DF2": -1.98, "RPBE": -1.28, "ωB97M-V": -1.86}, {"member": "SrF₂(111)", "note": "[surface] + pyridine → [Sr with 1 py]. py is pyridine.", "r²SCAN+rVV10": -0.61, "rev-vdW-DF2": -0.55, "RPBE": -0.15, "ωB97M-V": -0.61}, {"member": "YF₃(010)", "note": "[surface] + pyridine → [Y with 1 py]. py is pyridine.", "r²SCAN+rVV10": -1.16, "HSE06-D3(BJ)": -1.12, "rev-vdW-DF2": -1.0, "RPBE": -0.18, "ωB97M-V": -1.15}, {"member": "ZnF₂(110)", "note": "[surface] + pyridine → [Zn with 1 py]. py is pyridine.", "r²SCAN+rVV10": -1.75, "HSE06-D3(BJ)": -1.63, "rev-vdW-DF2": -1.55, "RPBE": -0.73, "ωB97M-V": -1.68}, {"member": "amorphous AlF₃", "note": "[surface] + pyridine → [Al with 1 py]. With 1 py, 1 of the surface's own F has gone to a new site, and that state's energy includes this, on which the methods can differ much. py is pyridine. Its own record lists a doubt.", "r²SCAN+rVV10": -1.69, "HSE06-D3(BJ)": -1.62, "rev-vdW-DF2": -1.49, "RPBE": -0.81, "ωB97M-V": -1.65}, {"member": "amorphous AlOF", "note": "[surface] + pyridine → [Al with 1 py]. It starts from a rebuilt surface, 0.21 eV below the prepared one in r²SCAN+rVV10, in which the Al atom has 4 F and 2 O as neighbours. An O and an F have also traded sites about 5 Å from that atom, which gives 0.05 eV of that gain. With 1 py, 1 of the surface's own O has changed site. That state's energy includes this, on which the methods can differ much. py is pyridine. By a learned potential, the surface with 1 py on its Al atom is metastable by about 0.5 eV. Its own record lists a doubt.", "r²SCAN+rVV10": -1.59, "HSE06-D3(BJ)": -1.59, "rev-vdW-DF2": -1.39, "RPBE": -0.36, "ωB97M-V": -1.57}, {"member": "amorphous Al₂O₃ with 7.2 F per nm²", "note": "[surface] + pyridine → [Al with 1 py]. With 1 py, 1 of the surface's own F has gone to a new site, and that state's energy includes this, on which the methods can differ much. py is pyridine. The whole face can rebuild to a lower form. Its own record lists a doubt.", "r²SCAN+rVV10": -1.94, "HSE06-D3(BJ)": -1.95, "rev-vdW-DF2": -1.79, "RPBE": -0.96, "ωB97M-V": -1.95}, {"member": "amorphous HfF₄", "note": "[surface] + pyridine → [Hf with 1 py]. py is pyridine. Its own record lists a doubt.", "r²SCAN+rVV10": -1.85, "HSE06-D3(BJ)": -1.77, "rev-vdW-DF2": -1.61, "RPBE": -0.75, "ωB97M-V": -1.84}, {"member": "amorphous HfOF₂", "note": "[surface] + pyridine → [Hf with 1 py]. It starts from a rebuilt surface, 0.24 eV below the prepared one in r²SCAN+rVV10, in which the Hf atom has moved 2.1 Å and has 6 F and 1 O as neighbours. With 1 py, 1 of the surface's own F has gone to a new site, and that state's energy includes this, on which the methods can differ much. py is pyridine. Its own record lists a doubt.", "r²SCAN+rVV10": -1.6, "rev-vdW-DF2": -1.38, "RPBE": -0.5, "ωB97M-V": -1.56}, {"member": "amorphous HfO₂ with 6.7 F per nm²", "note": "[surface] + pyridine → [Hf with 1 py]. It starts from a rebuilt surface, 0.21 eV below the prepared one in r²SCAN+rVV10, in which the Hf atom has 5 F and 1 O as neighbours. An O and an F beside that atom have traded sites. With 1 py, 1 of the surface's own O has changed site. That state's energy includes this, on which the methods can differ much. py is pyridine. By a learned potential, the surface with 1 py on its Hf atom is metastable by about 0.3 eV. The whole face can rebuild to a lower form. Its own record lists a doubt.", "r²SCAN+rVV10": -1.15, "HSE06-D3(BJ)": -1.0, "rev-vdW-DF2": -0.85, "RPBE": 0.35, "ωB97M-V": -1.22}, {"member": "amorphous ZrF₄", "note": "[surface] + pyridine → [Zr with 1 py]. py is pyridine. Its own record lists a doubt.", "r²SCAN+rVV10": -1.63, "HSE06-D3(BJ)": -1.52, "rev-vdW-DF2": -1.39, "RPBE": -0.42, "ωB97M-V": -1.6}, {"member": "fluorinated bixbyite In₂O₃(111), with 3.4 F per nm²", "note": "[surface] + pyridine → [In with 1 py]. py is pyridine. By a learned potential, the surface with 1 py on its In atom is metastable by about 0.4 eV.", "r²SCAN+rVV10": -0.75, "HSE06-D3(BJ)": -0.7, "rev-vdW-DF2": -0.58, "RPBE": 0.25, "ωB97M-V": -0.74}, {"member": "fluorinated bixbyite Y₂O₃(111), with 3.1 F per nm²", "note": "[surface] + pyridine → [Y with 1 py]. py is pyridine. By a learned potential, the surface with 1 py on its Y atom is metastable by about 0.3 eV.", "r²SCAN+rVV10": -0.73, "HSE06-D3(BJ)": -0.76, "rev-vdW-DF2": -0.6, "RPBE": 0.05, "ωB97M-V": -0.73}, {"member": "fluorinated monoclinic HfO₂(-111), with 18.3 F per nm²", "note": "[surface] + pyridine → [Hf with 1 py]. It starts from a rebuilt surface, 1.19 eV below the prepared one in r²SCAN+rVV10, in which the Hf atom has already come out onto the surface, 6.3 Å from its site, and has 6 F as neighbours. An O and an F have also traded sites 8 Å from that atom, which gives 0.2 eV of that gain. With 1 py, 1 of the surface's own O has changed site. That state's energy includes this, on which the methods can differ much. With 1 py, the Hf atom has moved 6.7 Å from its place in the rebuilt surface. py is pyridine. The whole face can rebuild to a lower form. Its own record lists a doubt.", "r²SCAN+rVV10": -2.1, "HSE06-D3(BJ)": -2.01, "rev-vdW-DF2": -1.72, "RPBE": -0.13, "ωB97M-V": -2.17}, {"member": "fluorinated monoclinic ZrO₂(-111), with 18.0 F per nm²", "note": "[surface] + pyridine → [Zr with 1 py]. It starts from a rebuilt surface, 0.85 eV below the prepared one in r²SCAN+rVV10, in which the Zr atom has already come out onto the surface, 6.4 Å from its site, and has 6 F as neighbours. An O and an F have also traded sites 8 Å from that atom, which gives 0.2 eV of that gain. With 1 py, 1 of the surface's own O has changed site. That state's energy includes this, on which the methods can differ much. With 1 py, the Zr atom has moved 6.8 Å from its place in the rebuilt surface. py is pyridine. The whole face can rebuild to a lower form. Its own record lists a doubt.", "r²SCAN+rVV10": -1.97, "HSE06-D3(BJ)": -1.98, "rev-vdW-DF2": -1.68, "RPBE": -0.11, "ωB97M-V": -2.1}, {"member": "fluorinated rutile SnO₂(110), with 9.3 F per nm²", "note": "[surface] + pyridine → [Sn with 1 py]. With 1 py, 1 of the surface's own F has gone to a new site, and that state's energy includes this, on which the methods can differ much. py is pyridine. By a learned potential, the surface with 1 py on its Sn atom is metastable by about 0.8 eV. Its own record lists a doubt.", "r²SCAN+rVV10": -0.91, "HSE06-D3(BJ)": -0.83, "rev-vdW-DF2": -0.74, "RPBE": 0.39, "ωB97M-V": -0.92}, {"member": "fluorinated wurtzite ZnO(10-10), with 11.9 F per nm²", "note": "[surface] + pyridine → [Zn with 1 py]. With 1 py, 1 of the surface's own O has changed site. That state's energy includes this, on which the methods can differ much. With 1 py, the Zn atom has moved 4.6 Å from its site, and is already partly removed. py is pyridine. The whole face can rebuild to a lower form.", "r²SCAN+rVV10": -1.85, "HSE06-D3(BJ)": -1.53, "rev-vdW-DF2": -1.43, "RPBE": -0.26, "ωB97M-V": -1.79}, {"member": "fluorinated α-Al₂O₃(0001), with 10.2 F per nm²", "note": "[surface] + pyridine → [Al with 1 py]. It starts from a rebuilt surface, 0.97 eV below the prepared one in r²SCAN+rVV10, in which the Al atom has moved 5.5 Å and has 3 F and 3 O as neighbours. With 1 py, 1 of the surface's own F has gone to a new site, and that state's energy includes this, on which the methods can differ much. py is pyridine. By a learned potential, the surface with 1 py on its Al atom is metastable by about 0.3 eV. Its own record lists a doubt.", "r²SCAN+rVV10": -2.2, "HSE06-D3(BJ)": -2.23, "rev-vdW-DF2": -2.06, "RPBE": -1.36, "ωB97M-V": -2.18}, {"member": "fluorinated α-Al₂O₃(0001), with 15.3 F per nm²", "note": "One of its states wasn't found as a sound minimum, though it may have one."}, {"member": "fluorinated β-Ga₂O₃(010), with 11.6 F per nm²", "note": "[surface] + pyridine → [Ga with 1 py]. py is pyridine. The whole face can rebuild to a lower form.", "r²SCAN+rVV10": -2.16, "HSE06-D3(BJ)": -2.08, "rev-vdW-DF2": -1.93, "RPBE": -1.05, "ωB97M-V": -2.12}, {"member": "α-AlF₃(01-12) at its fivefold site", "note": "[surface] + pyridine → [Al with 1 py]. py is pyridine.", "r²SCAN+rVV10": -2.26, "HSE06-D3(BJ)": -2.14, "rev-vdW-DF2": -2.01, "RPBE": -1.04, "ωB97M-V": -2.22}, {"member": "α-AlF₃(01-12) at its sixfold site", "note": "[surface] + pyridine → [Al with 1 py]. With 1 py, 1 of the surface's own F has gone to a new site, and that state's energy includes this, on which the methods can differ much. py is pyridine. By a learned potential, the surface with 1 py on its Al atom is metastable by about 0.4 eV.", "r²SCAN+rVV10": -1.95, "HSE06-D3(BJ)": -1.83, "rev-vdW-DF2": -1.74, "RPBE": -0.84, "ωB97M-V": -1.91}, {"member": "α-AlF₃(01-12) with one added AlF₃ unit", "note": "[surface] + pyridine → [Al with 1 py]. py is pyridine. By a learned potential, the surface with 1 py on its Al atom is metastable by about 0.8 eV.", "r²SCAN+rVV10": -1.41, "HSE06-D3(BJ)": -1.14, "rev-vdW-DF2": -1.21, "RPBE": -0.27, "ωB97M-V": -1.4}, {"member": "α-AlF₃(11-20)", "note": "[surface] + pyridine → [Al with 1 py]. py is pyridine.", "r²SCAN+rVV10": -2.1, "HSE06-D3(BJ)": -2.0, "rev-vdW-DF2": -1.87, "RPBE": -1.02, "ωB97M-V": -2.05}, {"member": "β-PbF₂(111)", "note": "[surface] + pyridine → [Pb with 1 py]. py is pyridine. The whole face can rebuild to a lower form. Its own record lists a doubt.", "r²SCAN+rVV10": -0.64, "HSE06-D3(BJ)": -0.67, "rev-vdW-DF2": -0.54, "RPBE": 0.12, "ωB97M-V": -0.62}, {"member": "β-ZrF₄(-111)", "note": "[surface] + pyridine → [Zr with 1 py]. py is pyridine. By a learned potential, the surface with 1 py on its Zr atom is metastable by about 0.2 eV.", "r²SCAN+rVV10": -1.3, "HSE06-D3(BJ)": -1.23, "rev-vdW-DF2": -1.12, "RPBE": -0.34, "ωB97M-V": -1.26}, {"member": "β-ZrF₄(100)", "note": "[surface] + pyridine → [Zr with 1 py]. py is pyridine.", "r²SCAN+rVV10": -1.79, "HSE06-D3(BJ)": -1.7, "rev-vdW-DF2": -1.54, "RPBE": -0.45, "ωB97M-V": -1.8}, {"member": "β-ZrF₄(100) with one added ZrF₄ unit", "note": "[surface] + pyridine → [Zr with 1 py]. It starts from a rebuilt surface, 0.06 eV below the prepared one in r²SCAN+rVV10, in which the Zr atom has 6 F as neighbours. HSE06-D3(BJ), rev-vdW-DF2 and above all RPBE put the prepared surface below the rebuilt one, which shifts their values wherever only one side is rebuilt. With 1 py, 1 of the surface's own F has gone to a new site, and that state's energy includes this, on which the methods can differ much. py is pyridine.", "r²SCAN+rVV10": -1.63, "HSE06-D3(BJ)": -1.87, "rev-vdW-DF2": -1.77, "ωB97M-V": -1.64}]}, {"quantity": "the energy for the atom to leave with its ligands, in eV", "methods_and_checks": ["A model of a step in thermal atomic layer etching. Materials and reagents are varied systematically, so this pair needn't be a known or workable etch. Each value is the energy of its equation's right side less the left, so a large positive one is a very unfavourable step. What isn't in square brackets is a gas. Each gas is the one written molecule, though some would condense or form dimers, as those of Al and Ga do strongly. Plane-wave PAW DFT, with no zero-point terms. Learned potentials proposed the structures, r²SCAN+rVV10 converged them, and any other method is a single point on those. RPBE has no dispersion term, so can put a state that dispersion binds, as it does a large adsorbed molecule, far too high. This sort of step hasn't been checked against measurements on surfaces. With two or more ligands on the atom, one search alone can miss a far lower form. "], "members": [{"member": "BaF₂(111)", "note": "[Ba with 1 py] → [vacancy] + BaF₂(py).", "r²SCAN+rVV10": 5.81, "HSE06-D3(BJ)": 5.75, "rev-vdW-DF2": 5.25, "RPBE": 3.66, "ωB97M-V": 6.0}, {"member": "CaF₂(111)", "note": "[Ca with 1 py] → [vacancy] + CaF₂(py).", "r²SCAN+rVV10": 6.15, "HSE06-D3(BJ)": 6.08, "rev-vdW-DF2": 5.48, "RPBE": 4.01, "ωB97M-V": 6.22}, {"member": "CdF₂(111)", "note": "[Cd with 1 py] → [vacancy] + CdF₂(py).", "r²SCAN+rVV10": 4.85, "HSE06-D3(BJ)": 4.31, "rev-vdW-DF2": 3.85, "RPBE": 2.05, "ωB97M-V": 4.75}, {"member": "GaF₃(01-12) at its fivefold site", "note": "[Ga with 1 py] → [vacancy] + GaF₃(py). In r²SCAN+rVV10 the vacancy can heal by 1.1 eV.", "r²SCAN+rVV10": 5.19, "HSE06-D3(BJ)": 4.59, "rev-vdW-DF2": 4.09, "RPBE": 1.97, "ωB97M-V": 5.0}, {"member": "HfF₄(100)", "note": "[Hf with 1 py] → [vacancy] + HfF₄(py).", "r²SCAN+rVV10": 4.37, "HSE06-D3(BJ)": 3.92, "rev-vdW-DF2": 3.29, "RPBE": 0.67, "ωB97M-V": 4.43}, {"member": "HfF₄(100) with one added HfF₄ unit", "note": "[Hf with 1 py] → [vacancy] + HfF₄(py). It starts from a rebuilt surface, 0.09 eV below the prepared one in r²SCAN+rVV10, in which the Hf atom has 6 F as neighbours. HSE06-D3(BJ), rev-vdW-DF2 and above all RPBE put the prepared surface below the rebuilt one, which shifts their values wherever only one side is rebuilt. With 1 py, 1 of the surface's own F has gone to a new site, and that state's energy includes this, on which the methods can differ much.", "r²SCAN+rVV10": 2.75, "HSE06-D3(BJ)": 2.27, "rev-vdW-DF2": 1.85, "RPBE": -0.39, "ωB97M-V": 2.74}, {"member": "InF₃(01-12)", "note": "[In with 1 py] → [vacancy] + InF₃(py).", "r²SCAN+rVV10": 4.42, "HSE06-D3(BJ)": 3.93, "rev-vdW-DF2": 3.44, "RPBE": 1.62, "ωB97M-V": 4.23}, {"member": "LaF₃(0001)", "note": "[La with 1 py] → [vacancy] + LaF₃(py).", "r²SCAN+rVV10": 6.19, "HSE06-D3(BJ)": 5.76, "rev-vdW-DF2": 5.13, "RPBE": 2.42, "ωB97M-V": 6.36}, {"member": "LiF(100)", "note": "[Li with 1 py] → [vacancy] + LiF(py).", "r²SCAN+rVV10": 3.72, "HSE06-D3(BJ)": 3.86, "rev-vdW-DF2": 3.3, "RPBE": 2.46, "ωB97M-V": 3.61}, {"member": "MgF₂(110)", "note": "[Mg with 1 py] → [vacancy] + MgF₂(py). In r²SCAN+rVV10 the vacancy can heal by 1.0 eV.", "r²SCAN+rVV10": 6.23, "HSE06-D3(BJ)": 6.01, "rev-vdW-DF2": 5.42, "RPBE": 3.89, "ωB97M-V": 6.01}, {"member": "NiF₂(110)", "note": "[Ni with 1 py] → [vacancy] + NiF₂(py). In r²SCAN+rVV10 the vacancy can heal by 0.9 eV. HSE06-D3(BJ) is less sure here.", "r²SCAN+rVV10": 5.97, "HSE06-D3(BJ)": 5.42, "rev-vdW-DF2": 4.57, "RPBE": 2.62, "ωB97M-V": 5.91}, {"member": "ScF₃(100) at its fivefold site", "note": "[Sc with 1 py] → [vacancy] + ScF₃(py). In r²SCAN+rVV10 the vacancy can heal by 0.5 eV. Its own record lists a doubt.", "r²SCAN+rVV10": 5.27, "HSE06-D3(BJ)": 5.75, "rev-vdW-DF2": 4.9, "RPBE": 4.25, "ωB97M-V": 5.35}, {"member": "ScF₃(100) at its sixfold site", "note": "[Sc with 1 py] → [vacancy] + ScF₃(py). With 1 py, 1 of the surface's own F has gone to a new site, and that state's energy includes this, on which the methods can differ much. By a learned potential, the surface with 1 py on its Sc atom is metastable by about 0.5 eV. Its own record lists a doubt.", "r²SCAN+rVV10": 4.42, "HSE06-D3(BJ)": 4.86, "rev-vdW-DF2": 4.03, "RPBE": 3.13, "ωB97M-V": 4.48}, {"member": "SnF₄(001)", "note": "[Sn with 1 py] → [vacancy] + SnF₄(py).", "r²SCAN+rVV10": 5.0, "HSE06-D3(BJ)": 4.39, "rev-vdW-DF2": 3.97, "RPBE": 1.87, "ωB97M-V": 4.79}, {"member": "SrF₂(111)", "note": "[Sr with 1 py] → [vacancy] + SrF₂(py).", "r²SCAN+rVV10": 6.45, "HSE06-D3(BJ)": 6.38, "rev-vdW-DF2": 5.86, "RPBE": 4.47, "ωB97M-V": 6.51}, {"member": "YF₃(010)", "note": "[Y with 1 py] → [vacancy] + YF₃(py).", "r²SCAN+rVV10": 6.24, "HSE06-D3(BJ)": 5.63, "rev-vdW-DF2": 5.17, "RPBE": 2.52, "ωB97M-V": 6.35}, {"member": "ZnF₂(110)", "note": "[Zn with 1 py] → [vacancy] + ZnF₂(py). In r²SCAN+rVV10 the vacancy can heal by 0.7 eV.", "r²SCAN+rVV10": 4.58, "HSE06-D3(BJ)": 4.09, "rev-vdW-DF2": 3.61, "RPBE": 1.79, "ωB97M-V": 4.39}, {"member": "amorphous AlF₃", "note": "[Al with 1 py] → [vacancy] + AlF₃(py). With 1 py, 1 of the surface's own F has gone to a new site, and that state's energy includes this, on which the methods can differ much. Its own record lists a doubt.", "r²SCAN+rVV10": 4.07, "HSE06-D3(BJ)": 3.61, "rev-vdW-DF2": 3.34, "RPBE": 1.7, "ωB97M-V": 3.92}, {"member": "amorphous AlOF", "note": "[Al with 1 py] → [vacancy] + AlF₃(py). It starts from a rebuilt surface, 0.21 eV below the prepared one in r²SCAN+rVV10, in which the Al atom has 4 F and 2 O as neighbours. An O and an F have also traded sites about 5 Å from that atom, which gives 0.05 eV of that gain. With 1 py, 1 of the surface's own O has changed site. That state's energy includes this, on which the methods can differ much. Around the vacancy, 1 of the surface's own O has changed site. That state's energy includes this, on which the methods can differ much. By a learned potential, the surface with 1 py on its Al atom is metastable by about 0.5 eV. In r²SCAN+rVV10 the vacancy can heal by 0.8 eV. Its own record lists a doubt.", "r²SCAN+rVV10": 5.15, "HSE06-D3(BJ)": 4.89, "rev-vdW-DF2": 4.14, "RPBE": 1.61, "ωB97M-V": 5.05}, {"member": "amorphous Al₂O₃ with 7.2 F per nm²", "note": "[Al with 1 py] → [vacancy] + AlF₃(py). With 1 py, 1 of the surface's own F has gone to a new site, and that state's energy includes this, on which the methods can differ much. The whole face can rebuild to a lower form. Its own record lists a doubt.", "r²SCAN+rVV10": 3.26, "HSE06-D3(BJ)": 3.22, "rev-vdW-DF2": 2.71, "RPBE": 1.18, "ωB97M-V": 3.18}, {"member": "amorphous HfF₄", "note": "[Hf with 1 py] → [vacancy] + HfF₄(py). Its own record lists a doubt.", "r²SCAN+rVV10": 3.65, "HSE06-D3(BJ)": 3.37, "rev-vdW-DF2": 2.78, "ωB97M-V": 3.71}, {"member": "amorphous HfOF₂", "note": "[Hf with 1 py] → [vacancy] + HfF₄(py). It starts from a rebuilt surface, 0.24 eV below the prepared one in r²SCAN+rVV10, in which the Hf atom has moved 2.1 Å and has 6 F and 1 O as neighbours. With 1 py, 1 of the surface's own F has gone to a new site, and that state's energy includes this, on which the methods can differ much. Its own record lists a doubt.", "r²SCAN+rVV10": 3.59, "HSE06-D3(BJ)": 3.04, "rev-vdW-DF2": 2.57, "RPBE": 0.02, "ωB97M-V": 3.66}, {"member": "amorphous HfO₂ with 6.7 F per nm²", "note": "[Hf with 1 py] → [vacancy] + HfF₄(py). It starts from a rebuilt surface, 0.21 eV below the prepared one in r²SCAN+rVV10, in which the Hf atom has 5 F and 1 O as neighbours. An O and an F beside that atom have traded sites. With 1 py, 1 of the surface's own O has changed site. That state's energy includes this, on which the methods can differ much. Around the vacancy, 1 of the surface's own O has changed site. That state's energy includes this, on which the methods can differ much. By a learned potential, the surface with 1 py on its Hf atom is metastable by about 0.3 eV. The whole face can rebuild to a lower form. Its own record lists a doubt.", "r²SCAN+rVV10": 4.47, "HSE06-D3(BJ)": 4.14, "rev-vdW-DF2": 3.42, "RPBE": 0.92, "ωB97M-V": 4.7}, {"member": "amorphous ZrF₄", "note": "[Zr with 1 py] → [vacancy] + ZrF₄(py). Its own record lists a doubt.", "r²SCAN+rVV10": 3.47, "HSE06-D3(BJ)": 3.19, "rev-vdW-DF2": 2.78, "ωB97M-V": 3.45}, {"member": "fluorinated bixbyite In₂O₃(111), with 3.4 F per nm²", "note": "[In with 1 py] → [vacancy] + InF₃(py). By a learned potential, the surface with 1 py on its In atom is metastable by about 0.4 eV.", "r²SCAN+rVV10": 5.72, "HSE06-D3(BJ)": 5.26, "rev-vdW-DF2": 4.6, "RPBE": 2.43, "ωB97M-V": 5.77}, {"member": "fluorinated bixbyite Y₂O₃(111), with 3.1 F per nm²", "note": "[Y with 1 py] → [vacancy] + YF₃(py). By a learned potential, the surface with 1 py on its Y atom is metastable by about 0.3 eV.", "r²SCAN+rVV10": 7.82, "HSE06-D3(BJ)": 7.61, "rev-vdW-DF2": 6.84, "RPBE": 4.62, "ωB97M-V": 8.12}, {"member": "fluorinated monoclinic HfO₂(-111), with 18.3 F per nm²", "note": "[Hf with 1 py] → [vacancy] + HfF₄(py). It starts from a rebuilt surface, 1.19 eV below the prepared one in r²SCAN+rVV10, in which the Hf atom has already come out onto the surface, 6.3 Å from its site, and has 6 F as neighbours. An O and an F have also traded sites 8 Å from that atom, which gives 0.2 eV of that gain. With 1 py, 1 of the surface's own O has changed site. That state's energy includes this, on which the methods can differ much. With 1 py, the Hf atom has moved 6.7 Å from its place in the rebuilt surface. The whole face can rebuild to a lower form. Its own record lists a doubt.", "r²SCAN+rVV10": 3.68, "HSE06-D3(BJ)": 3.47, "rev-vdW-DF2": 2.85, "RPBE": 0.46, "ωB97M-V": 3.85}, {"member": "fluorinated monoclinic ZrO₂(-111), with 18.0 F per nm²", "note": "[Zr with 1 py] → [vacancy] + ZrF₄(py). It starts from a rebuilt surface, 0.85 eV below the prepared one in r²SCAN+rVV10, in which the Zr atom has already come out onto the surface, 6.4 Å from its site, and has 6 F as neighbours. An O and an F have also traded sites 8 Å from that atom, which gives 0.2 eV of that gain. With 1 py, 1 of the surface's own O has changed site. That state's energy includes this, on which the methods can differ much. With 1 py, the Zr atom has moved 6.8 Å from its place in the rebuilt surface. The whole face can rebuild to a lower form. Its own record lists a doubt.", "r²SCAN+rVV10": 3.49, "HSE06-D3(BJ)": 3.38, "rev-vdW-DF2": 2.77, "RPBE": 0.36, "ωB97M-V": 3.68}, {"member": "fluorinated rutile SnO₂(110), with 9.3 F per nm²", "note": "[Sn with 1 py] → [vacancy] + SnF₄(py). With 1 py, 1 of the surface's own F has gone to a new site, and that state's energy includes this, on which the methods can differ much. By a learned potential, the surface with 1 py on its Sn atom is metastable by about 0.8 eV. Its own record lists a doubt.", "r²SCAN+rVV10": 5.41, "HSE06-D3(BJ)": 5.23, "rev-vdW-DF2": 4.15, "RPBE": 1.4, "ωB97M-V": 5.53}, {"member": "fluorinated wurtzite ZnO(10-10), with 11.9 F per nm²", "note": "[Zn with 1 py] → [vacancy] + ZnF₂(py). With 1 py, 1 of the surface's own O has changed site. That state's energy includes this, on which the methods can differ much. With 1 py, the Zn atom has moved 4.6 Å from its site, and is already partly removed. Around the vacancy, 1 of the surface's own O has changed site. That state's energy includes this, on which the methods can differ much. The whole face can rebuild to a lower form.", "r²SCAN+rVV10": 3.41, "HSE06-D3(BJ)": 3.0, "rev-vdW-DF2": 2.61, "RPBE": 0.91, "ωB97M-V": 3.32}, {"member": "fluorinated α-Al₂O₃(0001), with 10.2 F per nm²", "note": "[Al with 1 py] → [vacancy] + AlF₃(py). It starts from a rebuilt surface, 0.97 eV below the prepared one in r²SCAN+rVV10, in which the Al atom has moved 5.5 Å and has 3 F and 3 O as neighbours. With 1 py, 1 of the surface's own F has gone to a new site, and that state's energy includes this, on which the methods can differ much. By a learned potential, the surface with 1 py on its Al atom is metastable by about 0.3 eV. Its own record lists a doubt.", "r²SCAN+rVV10": 4.65, "HSE06-D3(BJ)": 4.58, "rev-vdW-DF2": 4.11, "RPBE": 2.69, "ωB97M-V": 4.55}, {"member": "fluorinated α-Al₂O₃(0001), with 15.3 F per nm²", "note": "One of its states wasn't found as a sound minimum, though it may have one."}, {"member": "fluorinated β-Ga₂O₃(010), with 11.6 F per nm²", "note": "[Ga with 1 py] → [vacancy] + GaF₃(py). In r²SCAN+rVV10 the vacancy can heal by 1.2 eV. The whole face can rebuild to a lower form.", "r²SCAN+rVV10": 5.26, "HSE06-D3(BJ)": 4.65, "rev-vdW-DF2": 4.24, "RPBE": 1.92, "ωB97M-V": 5.23}, {"member": "α-AlF₃(01-12) at its fivefold site", "note": "[Al with 1 py] → [vacancy] + AlF₃(py). In r²SCAN+rVV10 the vacancy can heal by 0.7 eV.", "r²SCAN+rVV10": 5.95, "HSE06-D3(BJ)": 5.43, "rev-vdW-DF2": 4.93, "RPBE": 2.74, "ωB97M-V": 5.76}, {"member": "α-AlF₃(01-12) at its sixfold site", "note": "[Al with 1 py] → [vacancy] + AlF₃(py). With 1 py, 1 of the surface's own F has gone to a new site, and that state's energy includes this, on which the methods can differ much. By a learned potential, the surface with 1 py on its Al atom is metastable by about 0.4 eV. In r²SCAN+rVV10 the vacancy can heal by 0.8 eV.", "r²SCAN+rVV10": 5.7, "HSE06-D3(BJ)": 5.2, "rev-vdW-DF2": 4.72, "RPBE": 2.62, "ωB97M-V": 5.51}, {"member": "α-AlF₃(01-12) with one added AlF₃ unit", "note": "[Al with 1 py] → [vacancy] + AlF₃(py). By a learned potential, the surface with 1 py on its Al atom is metastable by about 0.8 eV.", "r²SCAN+rVV10": 2.92, "HSE06-D3(BJ)": 2.4, "rev-vdW-DF2": 2.23, "RPBE": 0.55, "ωB97M-V": 2.79}, {"member": "α-AlF₃(11-20)", "note": "[Al with 1 py] → [vacancy] + AlF₃(py). In r²SCAN+rVV10 the vacancy can heal by 0.9 eV.", "r²SCAN+rVV10": 4.37, "HSE06-D3(BJ)": 3.97, "rev-vdW-DF2": 3.56, "RPBE": 1.72, "ωB97M-V": 4.18}, {"member": "β-PbF₂(111)", "note": "[Pb with 1 py] → [vacancy] + PbF₂(py). The whole face can rebuild to a lower form. Its own record lists a doubt.", "r²SCAN+rVV10": 2.49, "HSE06-D3(BJ)": 2.94, "rev-vdW-DF2": 2.96, "RPBE": 2.22, "ωB97M-V": 2.58}, {"member": "β-ZrF₄(-111)", "note": "[Zr with 1 py] → [vacancy] + ZrF₄(py). By a learned potential, the surface with 1 py on its Zr atom is metastable by about 0.2 eV.", "r²SCAN+rVV10": 2.91, "HSE06-D3(BJ)": 2.58, "rev-vdW-DF2": 2.14, "RPBE": 0.22, "ωB97M-V": 2.88}, {"member": "β-ZrF₄(100)", "note": "[Zr with 1 py] → [vacancy] + ZrF₄(py).", "r²SCAN+rVV10": 4.11, "HSE06-D3(BJ)": 3.74, "rev-vdW-DF2": 3.1, "RPBE": 0.45, "ωB97M-V": 4.16}, {"member": "β-ZrF₄(100) with one added ZrF₄ unit", "note": "[Zr with 1 py] → [vacancy] + ZrF₄(py). It starts from a rebuilt surface, 0.06 eV below the prepared one in r²SCAN+rVV10, in which the Zr atom has 6 F as neighbours. HSE06-D3(BJ), rev-vdW-DF2 and above all RPBE put the prepared surface below the rebuilt one, which shifts their values wherever only one side is rebuilt. With 1 py, 1 of the surface's own F has gone to a new site, and that state's energy includes this, on which the methods can differ much.", "r²SCAN+rVV10": 2.6, "HSE06-D3(BJ)": 2.35, "rev-vdW-DF2": 1.98, "RPBE": 0.2, "ωB97M-V": 2.63}]}, {"quantity": "the energy of the whole removal from this site, in eV", "methods_and_checks": ["A model of a step in thermal atomic layer etching. Materials and reagents are varied systematically, so this pair needn't be a known or workable etch. Each value is the energy of its equation's right side less the left, so a large positive one is a very unfavourable step. What isn't in square brackets is a gas. Each gas is the one written molecule, though some would condense or form dimers, as those of Al and Ga do strongly. Plane-wave PAW DFT, with no zero-point terms. Learned potentials proposed the structures, r²SCAN+rVV10 converged them, and any other method is a single point on those. RPBE has no dispersion term, so can put a state that dispersion binds, as it does a large adsorbed molecule, far too high. This sort of step hasn't been checked against measurements on surfaces. With two or more ligands on the atom, one search alone can miss a far lower form. "], "members": [{"member": "BaF₂(111)", "note": "[surface] + pyridine → [vacancy] + BaF₂(py).", "r²SCAN+rVV10": 5.25, "HSE06-D3(BJ)": 5.12, "rev-vdW-DF2": 4.79, "RPBE": 3.77, "ωB97M-V": 5.43}, {"member": "CaF₂(111)", "note": "[surface] + pyridine → [vacancy] + CaF₂(py).", "r²SCAN+rVV10": 5.46, "HSE06-D3(BJ)": 5.34, "rev-vdW-DF2": 4.87, "RPBE": 3.87, "ωB97M-V": 5.54}, {"member": "CdF₂(111)", "note": "[surface] + pyridine → [vacancy] + CdF₂(py).", "r²SCAN+rVV10": 3.78, "HSE06-D3(BJ)": 3.27, "rev-vdW-DF2": 2.91, "RPBE": 1.79, "ωB97M-V": 3.74}, {"member": "GaF₃(01-12) at its fivefold site", "note": "[surface] + pyridine → [vacancy] + GaF₃(py). In r²SCAN+rVV10 the vacancy can heal by 1.1 eV.", "r²SCAN+rVV10": 2.89, "HSE06-D3(BJ)": 2.46, "rev-vdW-DF2": 2.06, "RPBE": 0.95, "ωB97M-V": 2.75}, {"member": "HfF₄(100)", "note": "[surface] + pyridine → [vacancy] + HfF₄(py).", "r²SCAN+rVV10": 2.45, "HSE06-D3(BJ)": 2.11, "rev-vdW-DF2": 1.63, "RPBE": 0.11, "ωB97M-V": 2.5}, {"member": "HfF₄(100) with one added HfF₄ unit", "note": "[surface] + pyridine → [vacancy] + HfF₄(py). It starts from a rebuilt surface, 0.09 eV below the prepared one in r²SCAN+rVV10, in which the Hf atom has 6 F as neighbours. HSE06-D3(BJ), rev-vdW-DF2 and above all RPBE put the prepared surface below the rebuilt one, which shifts their values wherever only one side is rebuilt.", "r²SCAN+rVV10": 1.01, "ωB97M-V": 1.08}, {"member": "InF₃(01-12)", "note": "[surface] + pyridine → [vacancy] + InF₃(py).", "r²SCAN+rVV10": 3.17, "HSE06-D3(BJ)": 2.8, "rev-vdW-DF2": 2.32, "RPBE": 1.29, "ωB97M-V": 3.03}, {"member": "LaF₃(0001)", "note": "[surface] + pyridine → [vacancy] + LaF₃(py).", "r²SCAN+rVV10": 5.24, "HSE06-D3(BJ)": 4.78, "rev-vdW-DF2": 4.29, "RPBE": 2.24, "ωB97M-V": 5.4}, {"member": "LiF(100)", "note": "[surface] + pyridine → [vacancy] + LiF(py).", "r²SCAN+rVV10": 3.21, "HSE06-D3(BJ)": 3.24, "rev-vdW-DF2": 2.86, "RPBE": 2.43, "ωB97M-V": 3.11}, {"member": "MgF₂(110)", "note": "[surface] + pyridine → [vacancy] + MgF₂(py). In r²SCAN+rVV10 the vacancy can heal by 1.0 eV.", "r²SCAN+rVV10": 4.71, "HSE06-D3(BJ)": 4.49, "rev-vdW-DF2": 4.05, "RPBE": 3.21, "ωB97M-V": 4.51}, {"member": "NiF₂(110)", "note": "[surface] + pyridine → [vacancy] + NiF₂(py). In r²SCAN+rVV10 the vacancy can heal by 0.9 eV. HSE06-D3(BJ) is less sure here.", "r²SCAN+rVV10": 3.96, "HSE06-D3(BJ)": 3.59, "rev-vdW-DF2": 2.71, "RPBE": 1.67, "ωB97M-V": 4.0}, {"member": "ScF₃(100) at its fivefold site", "note": "[surface] + pyridine → [vacancy] + ScF₃(py). In r²SCAN+rVV10 the vacancy can heal by 0.5 eV. Its own record lists a doubt.", "r²SCAN+rVV10": 3.43, "HSE06-D3(BJ)": 3.94, "rev-vdW-DF2": 3.25, "RPBE": 3.32, "ωB97M-V": 3.5}, {"member": "ScF₃(100) at its sixfold site", "note": "[surface] + pyridine → [vacancy] + ScF₃(py). Its own record lists a doubt.", "r²SCAN+rVV10": 2.96, "HSE06-D3(BJ)": 3.49, "rev-vdW-DF2": 2.81, "RPBE": 2.95, "ωB97M-V": 3.0}, {"member": "SnF₄(001)", "note": "[surface] + pyridine → [vacancy] + SnF₄(py).", "r²SCAN+rVV10": 3.11, "HSE06-D3(BJ)": 2.71, "rev-vdW-DF2": 1.99, "RPBE": 0.59, "ωB97M-V": 2.93}, {"member": "SrF₂(111)", "note": "[surface] + pyridine → [vacancy] + SrF₂(py).", "r²SCAN+rVV10": 5.84, "HSE06-D3(BJ)": 5.69, "rev-vdW-DF2": 5.31, "RPBE": 4.32, "ωB97M-V": 5.91}, {"member": "YF₃(010)", "note": "[surface] + pyridine → [vacancy] + YF₃(py).", "r²SCAN+rVV10": 5.09, "HSE06-D3(BJ)": 4.51, "rev-vdW-DF2": 4.17, "RPBE": 2.34, "ωB97M-V": 5.2}, {"member": "ZnF₂(110)", "note": "[surface] + pyridine → [vacancy] + ZnF₂(py). In r²SCAN+rVV10 the vacancy can heal by 0.7 eV.", "r²SCAN+rVV10": 2.83, "HSE06-D3(BJ)": 2.46, "rev-vdW-DF2": 2.06, "RPBE": 1.06, "ωB97M-V": 2.71}, {"member": "amorphous AlF₃", "note": "[surface] + pyridine → [vacancy] + AlF₃(py). Its own record lists a doubt.", "r²SCAN+rVV10": 2.38, "HSE06-D3(BJ)": 1.99, "rev-vdW-DF2": 1.85, "RPBE": 0.89, "ωB97M-V": 2.27}, {"member": "amorphous AlOF", "note": "[surface] + pyridine → [vacancy] + AlF₃(py). It starts from a rebuilt surface, 0.21 eV below the prepared one in r²SCAN+rVV10, in which the Al atom has 4 F and 2 O as neighbours. An O and an F have also traded sites about 5 Å from that atom, which gives 0.05 eV of that gain. Around the vacancy, 1 of the surface's own O has changed site. That state's energy includes this, on which the methods can differ much. In r²SCAN+rVV10 the vacancy can heal by 0.8 eV. Its own record lists a doubt.", "r²SCAN+rVV10": 3.56, "HSE06-D3(BJ)": 3.3, "rev-vdW-DF2": 2.75, "RPBE": 1.26, "ωB97M-V": 3.48}, {"member": "amorphous Al₂O₃ with 7.2 F per nm²", "note": "[surface] + pyridine → [vacancy] + AlF₃(py). The whole face can rebuild to a lower form. Its own record lists a doubt.", "r²SCAN+rVV10": 1.32, "HSE06-D3(BJ)": 1.28, "rev-vdW-DF2": 0.92, "RPBE": 0.22, "ωB97M-V": 1.23}, {"member": "amorphous HfF₄", "note": "[surface] + pyridine → [vacancy] + HfF₄(py). Its own record lists a doubt.", "r²SCAN+rVV10": 1.8, "HSE06-D3(BJ)": 1.6, "rev-vdW-DF2": 1.17, "RPBE": 0.02, "ωB97M-V": 1.87}, {"member": "amorphous HfOF₂", "note": "[surface] + pyridine → [vacancy] + HfF₄(py). It starts from a rebuilt surface, 0.24 eV below the prepared one in r²SCAN+rVV10, in which the Hf atom has moved 2.1 Å and has 6 F and 1 O as neighbours. Its own record lists a doubt.", "r²SCAN+rVV10": 1.99, "HSE06-D3(BJ)": 1.52, "rev-vdW-DF2": 1.19, "ωB97M-V": 2.1}, {"member": "amorphous HfO₂ with 6.7 F per nm²", "note": "[surface] + pyridine → [vacancy] + HfF₄(py). It starts from a rebuilt surface, 0.21 eV below the prepared one in r²SCAN+rVV10, in which the Hf atom has 5 F and 1 O as neighbours. An O and an F beside that atom have traded sites. Around the vacancy, 1 of the surface's own O has changed site. That state's energy includes this, on which the methods can differ much. The whole face can rebuild to a lower form. Its own record lists a doubt.", "r²SCAN+rVV10": 3.33, "HSE06-D3(BJ)": 3.15, "rev-vdW-DF2": 2.58, "RPBE": 1.28, "ωB97M-V": 3.47}, {"member": "amorphous ZrF₄", "note": "[surface] + pyridine → [vacancy] + ZrF₄(py). Its own record lists a doubt.", "r²SCAN+rVV10": 1.84, "HSE06-D3(BJ)": 1.67, "rev-vdW-DF2": 1.39, "ωB97M-V": 1.85}, {"member": "fluorinated bixbyite In₂O₃(111), with 3.4 F per nm²", "note": "[surface] + pyridine → [vacancy] + InF₃(py).", "r²SCAN+rVV10": 4.97, "HSE06-D3(BJ)": 4.56, "rev-vdW-DF2": 4.02, "RPBE": 2.67, "ωB97M-V": 5.03}, {"member": "fluorinated bixbyite Y₂O₃(111), with 3.1 F per nm²", "note": "[surface] + pyridine → [vacancy] + YF₃(py).", "r²SCAN+rVV10": 7.09, "HSE06-D3(BJ)": 6.85, "rev-vdW-DF2": 6.24, "RPBE": 4.67, "ωB97M-V": 7.38}, {"member": "fluorinated monoclinic HfO₂(-111), with 18.3 F per nm²", "note": "[surface] + pyridine → [vacancy] + HfF₄(py). It starts from a rebuilt surface, 1.19 eV below the prepared one in r²SCAN+rVV10, in which the Hf atom has already come out onto the surface, 6.3 Å from its site, and has 6 F as neighbours. An O and an F have also traded sites 8 Å from that atom, which gives 0.2 eV of that gain. The whole face can rebuild to a lower form. Its own record lists a doubt.", "r²SCAN+rVV10": 1.58, "HSE06-D3(BJ)": 1.47, "rev-vdW-DF2": 1.13, "RPBE": 0.33, "ωB97M-V": 1.68}, {"member": "fluorinated monoclinic ZrO₂(-111), with 18.0 F per nm²", "note": "[surface] + pyridine → [vacancy] + ZrF₄(py). It starts from a rebuilt surface, 0.85 eV below the prepared one in r²SCAN+rVV10, in which the Zr atom has already come out onto the surface, 6.4 Å from its site, and has 6 F as neighbours. An O and an F have also traded sites 8 Å from that atom, which gives 0.2 eV of that gain. The whole face can rebuild to a lower form. Its own record lists a doubt.", "r²SCAN+rVV10": 1.53, "HSE06-D3(BJ)": 1.4, "RPBE": 0.25, "ωB97M-V": 1.58}, {"member": "fluorinated rutile SnO₂(110), with 9.3 F per nm²", "note": "[surface] + pyridine → [vacancy] + SnF₄(py). Its own record lists a doubt.", "r²SCAN+rVV10": 4.5, "HSE06-D3(BJ)": 4.41, "rev-vdW-DF2": 3.41, "RPBE": 1.79, "ωB97M-V": 4.62}, {"member": "fluorinated wurtzite ZnO(10-10), with 11.9 F per nm²", "note": "[surface] + pyridine → [vacancy] + ZnF₂(py). Around the vacancy, 1 of the surface's own O has changed site. That state's energy includes this, on which the methods can differ much. The whole face can rebuild to a lower form.", "r²SCAN+rVV10": 1.57, "HSE06-D3(BJ)": 1.46, "rev-vdW-DF2": 1.18, "RPBE": 0.64, "ωB97M-V": 1.53}, {"member": "fluorinated α-Al₂O₃(0001), with 10.2 F per nm²", "note": "[surface] + pyridine → [vacancy] + AlF₃(py). It starts from a rebuilt surface, 0.97 eV below the prepared one in r²SCAN+rVV10, in which the Al atom has moved 5.5 Å and has 3 F and 3 O as neighbours. Its own record lists a doubt.", "r²SCAN+rVV10": 2.45, "HSE06-D3(BJ)": 2.35, "rev-vdW-DF2": 2.05, "RPBE": 1.33, "ωB97M-V": 2.37}, {"member": "fluorinated α-Al₂O₃(0001), with 15.3 F per nm²", "note": "[surface] + pyridine → [vacancy] + AlF₃(py). Its own record lists a doubt.", "r²SCAN+rVV10": 2.85, "HSE06-D3(BJ)": 2.67, "rev-vdW-DF2": 2.17, "RPBE": 0.91, "ωB97M-V": 2.74}, {"member": "fluorinated β-Ga₂O₃(010), with 11.6 F per nm²", "note": "[surface] + pyridine → [vacancy] + GaF₃(py). In r²SCAN+rVV10 the vacancy can heal by 1.2 eV. The whole face can rebuild to a lower form.", "r²SCAN+rVV10": 3.1, "HSE06-D3(BJ)": 2.58, "rev-vdW-DF2": 2.31, "RPBE": 0.87, "ωB97M-V": 3.11}, {"member": "α-AlF₃(01-12) at its fivefold site", "note": "[surface] + pyridine → [vacancy] + AlF₃(py). In r²SCAN+rVV10 the vacancy can heal by 0.7 eV.", "r²SCAN+rVV10": 3.69, "HSE06-D3(BJ)": 3.29, "rev-vdW-DF2": 2.92, "RPBE": 1.7, "ωB97M-V": 3.53}, {"member": "α-AlF₃(01-12) at its sixfold site", "note": "[surface] + pyridine → [vacancy] + AlF₃(py). In r²SCAN+rVV10 the vacancy can heal by 0.8 eV.", "r²SCAN+rVV10": 3.75, "HSE06-D3(BJ)": 3.36, "rev-vdW-DF2": 2.98, "RPBE": 1.79, "ωB97M-V": 3.59}, {"member": "α-AlF₃(01-12) with one added AlF₃ unit", "note": "[surface] + pyridine → [vacancy] + AlF₃(py).", "HSE06-D3(BJ)": 1.25, "rev-vdW-DF2": 1.02, "RPBE": 0.28, "ωB97M-V": 1.39}, {"member": "α-AlF₃(11-20)", "note": "[surface] + pyridine → [vacancy] + AlF₃(py). In r²SCAN+rVV10 the vacancy can heal by 0.9 eV.", "r²SCAN+rVV10": 2.27, "HSE06-D3(BJ)": 1.97, "rev-vdW-DF2": 1.69, "RPBE": 0.7, "ωB97M-V": 2.13}, {"member": "β-PbF₂(111)", "note": "[surface] + pyridine → [vacancy] + PbF₂(py). The whole face can rebuild to a lower form. Its own record lists a doubt.", "r²SCAN+rVV10": 1.85, "HSE06-D3(BJ)": 2.27, "rev-vdW-DF2": 2.42, "RPBE": 2.34, "ωB97M-V": 1.96}, {"member": "β-ZrF₄(-111)", "note": "[surface] + pyridine → [vacancy] + ZrF₄(py).", "r²SCAN+rVV10": 1.61, "HSE06-D3(BJ)": 1.35, "rev-vdW-DF2": 1.02, "RPBE": -0.12, "ωB97M-V": 1.62}, {"member": "β-ZrF₄(100)", "note": "[surface] + pyridine → [vacancy] + ZrF₄(py).", "r²SCAN+rVV10": 2.32, "HSE06-D3(BJ)": 2.03, "rev-vdW-DF2": 1.56, "RPBE": 0.01, "ωB97M-V": 2.37}, {"member": "β-ZrF₄(100) with one added ZrF₄ unit", "note": "[surface] + pyridine → [vacancy] + ZrF₄(py). It starts from a rebuilt surface, 0.06 eV below the prepared one in r²SCAN+rVV10, in which the Zr atom has 6 F as neighbours. HSE06-D3(BJ), rev-vdW-DF2 and above all RPBE put the prepared surface below the rebuilt one, which shifts their values wherever only one side is rebuilt.", "r²SCAN+rVV10": 0.97, "ωB97M-V": 0.99}]}, {"quantity": "the energy of the whole removal from the bulk crystal, in eV", "methods_and_checks": ["A model of a step in thermal atomic layer etching. Materials and reagents are varied systematically, so this pair needn't be a known or workable etch. Each value is the energy of its equation's right side less the left, so a large positive one is a very unfavourable step. What isn't in square brackets is a gas. Each gas is the one written molecule, though some would condense or form dimers, as those of Al and Ga do strongly. Plane-wave PAW DFT, with no zero-point terms. Learned potentials proposed the structures, r²SCAN+rVV10 converged them, and any other method is a single point on those. RPBE has no dispersion term, so can put a state that dispersion binds, as it does a large adsorbed molecule, far too high. This sort of step hasn't been checked against measurements on surfaces. With two or more ligands on the atom, one search alone can miss a far lower form. "], "members": [{"member": "BaF₂(111)", "note": "[Ba's share of the crystal] + pyridine → BaF₂(py). It doesn't depend on the face.", "r²SCAN+rVV10": 3.31, "HSE06-D3(BJ)": 3.28, "rev-vdW-DF2": 2.98, "RPBE": 2.26, "ωB97M-V": 3.39}, {"member": "CaF₂(111)", "note": "[Ca's share of the crystal] + pyridine → CaF₂(py). It doesn't depend on the face.", "r²SCAN+rVV10": 3.52, "HSE06-D3(BJ)": 3.45, "rev-vdW-DF2": 3.08, "RPBE": 2.32, "ωB97M-V": 3.48}, {"member": "CdF₂(111)", "note": "[Cd's share of the crystal] + pyridine → CdF₂(py). It doesn't depend on the face.", "r²SCAN+rVV10": 2.3, "HSE06-D3(BJ)": 2.01, "rev-vdW-DF2": 1.65, "RPBE": 0.88, "ωB97M-V": 2.23}, {"member": "GaF₃(01-12) at its fivefold site", "note": "[Ga's share of the crystal] + pyridine → GaF₃(py). It doesn't depend on the face.", "r²SCAN+rVV10": 1.06, "HSE06-D3(BJ)": 0.76, "rev-vdW-DF2": 0.54, "RPBE": -0.2, "ωB97M-V": 0.96}, {"member": "HfF₄(100)", "note": "[Hf's share of the crystal] + pyridine → HfF₄(py). It doesn't depend on the face.", "r²SCAN+rVV10": 1.53, "HSE06-D3(BJ)": 1.26, "rev-vdW-DF2": 0.92, "ωB97M-V": 1.58}, {"member": "HfF₄(100) with one added HfF₄ unit", "note": "[Hf's share of the crystal] + pyridine → HfF₄(py). It doesn't depend on the face.", "r²SCAN+rVV10": 1.53, "HSE06-D3(BJ)": 1.26, "rev-vdW-DF2": 0.92, "ωB97M-V": 1.58}, {"member": "InF₃(01-12)", "note": "[In's share of the crystal] + pyridine → InF₃(py). It doesn't depend on the face.", "r²SCAN+rVV10": 1.98, "HSE06-D3(BJ)": 1.72, "rev-vdW-DF2": 1.41, "RPBE": 0.74, "ωB97M-V": 1.86}, {"member": "LaF₃(0001)", "note": "[La's share of the crystal] + pyridine → LaF₃(py). It doesn't depend on the face.", "r²SCAN+rVV10": 3.51, "HSE06-D3(BJ)": 3.31, "rev-vdW-DF2": 2.9, "RPBE": 1.57, "ωB97M-V": 3.63}, {"member": "LiF(100)", "note": "[Li's share of the crystal] + pyridine → LiF(py). It doesn't depend on the face.", "r²SCAN+rVV10": 2.05, "HSE06-D3(BJ)": 2.14, "rev-vdW-DF2": 1.8, "ωB97M-V": 1.97}, {"member": "MgF₂(110)", "note": "[Mg's share of the crystal] + pyridine → MgF₂(py). It doesn't depend on the face.", "r²SCAN+rVV10": 2.88, "HSE06-D3(BJ)": 2.77, "rev-vdW-DF2": 2.45, "RPBE": 1.87, "ωB97M-V": 2.74}, {"member": "NiF₂(110)", "note": "[Ni's share of the crystal] + pyridine → NiF₂(py). It doesn't depend on the face.", "r²SCAN+rVV10": 1.99, "HSE06-D3(BJ)": 1.77, "rev-vdW-DF2": 1.19, "RPBE": 0.58, "ωB97M-V": 2.01}, {"member": "ScF₃(100) at its fivefold site", "note": "[Sc's share of the crystal] + pyridine → ScF₃(py). It doesn't depend on the face. Its own record lists a doubt.", "r²SCAN+rVV10": 2.15, "HSE06-D3(BJ)": 2.11, "rev-vdW-DF2": 1.73, "RPBE": 1.23, "ωB97M-V": 2.19}, {"member": "ScF₃(100) at its sixfold site", "note": "[Sc's share of the crystal] + pyridine → ScF₃(py). It doesn't depend on the face. Its own record lists a doubt.", "r²SCAN+rVV10": 2.15, "HSE06-D3(BJ)": 2.11, "rev-vdW-DF2": 1.73, "RPBE": 1.23, "ωB97M-V": 2.19}, {"member": "SnF₄(001)", "note": "[Sn's share of the crystal] + pyridine → SnF₄(py). It doesn't depend on the face.", "r²SCAN+rVV10": 0.68, "HSE06-D3(BJ)": 0.41, "rev-vdW-DF2": 0.18, "RPBE": -0.59, "ωB97M-V": 0.6}, {"member": "SrF₂(111)", "note": "[Sr's share of the crystal] + pyridine → SrF₂(py). It doesn't depend on the face.", "r²SCAN+rVV10": 3.68, "HSE06-D3(BJ)": 3.62, "rev-vdW-DF2": 3.29, "RPBE": 2.56, "ωB97M-V": 3.67}, {"member": "YF₃(010)", "note": "[Y's share of the crystal] + pyridine → YF₃(py). It doesn't depend on the face.", "r²SCAN+rVV10": 3.34, "HSE06-D3(BJ)": 3.04, "rev-vdW-DF2": 2.69, "RPBE": 1.45, "ωB97M-V": 3.36}, {"member": "ZnF₂(110)", "note": "[Zn's share of the crystal] + pyridine → ZnF₂(py). It doesn't depend on the face.", "r²SCAN+rVV10": 1.66, "HSE06-D3(BJ)": 1.45, "rev-vdW-DF2": 1.14, "RPBE": 0.51, "ωB97M-V": 1.58}, {"member": "α-AlF₃(01-12) at its fivefold site", "note": "[Al's share of the crystal] + pyridine → AlF₃(py). It doesn't depend on the face.", "r²SCAN+rVV10": 1.42, "HSE06-D3(BJ)": 1.2, "rev-vdW-DF2": 0.99, "RPBE": 0.28, "ωB97M-V": 1.33}, {"member": "α-AlF₃(01-12) at its sixfold site", "note": "[Al's share of the crystal] + pyridine → AlF₃(py). It doesn't depend on the face.", "r²SCAN+rVV10": 1.42, "HSE06-D3(BJ)": 1.2, "rev-vdW-DF2": 0.99, "RPBE": 0.28, "ωB97M-V": 1.33}, {"member": "α-AlF₃(01-12) with one added AlF₃ unit", "note": "[Al's share of the crystal] + pyridine → AlF₃(py). It doesn't depend on the face.", "r²SCAN+rVV10": 1.42, "HSE06-D3(BJ)": 1.2, "rev-vdW-DF2": 0.99, "RPBE": 0.28, "ωB97M-V": 1.33}, {"member": "α-AlF₃(11-20)", "note": "[Al's share of the crystal] + pyridine → AlF₃(py). It doesn't depend on the face.", "r²SCAN+rVV10": 1.42, "HSE06-D3(BJ)": 1.2, "rev-vdW-DF2": 0.99, "RPBE": 0.28, "ωB97M-V": 1.33}, {"member": "β-PbF₂(111)", "note": "[Pb's share of the crystal] + pyridine → PbF₂(py). It doesn't depend on the face. Its own record lists a doubt.", "r²SCAN+rVV10": 1.58, "HSE06-D3(BJ)": 1.53, "rev-vdW-DF2": 1.39, "RPBE": 0.81, "ωB97M-V": 1.59}, {"member": "β-ZrF₄(-111)", "note": "[Zr's share of the crystal] + pyridine → ZrF₄(py). It doesn't depend on the face.", "r²SCAN+rVV10": 1.46, "HSE06-D3(BJ)": 1.22, "rev-vdW-DF2": 0.89, "RPBE": -0.27, "ωB97M-V": 1.5}, {"member": "β-ZrF₄(100)", "note": "[Zr's share of the crystal] + pyridine → ZrF₄(py). It doesn't depend on the face.", "r²SCAN+rVV10": 1.46, "HSE06-D3(BJ)": 1.22, "rev-vdW-DF2": 0.89, "RPBE": -0.27, "ωB97M-V": 1.5}, {"member": "β-ZrF₄(100) with one added ZrF₄ unit", "note": "[Zr's share of the crystal] + pyridine → ZrF₄(py). It doesn't depend on the face.", "r²SCAN+rVV10": 1.46, "HSE06-D3(BJ)": 1.22, "rev-vdW-DF2": 0.89, "RPBE": -0.27, "ωB97M-V": 1.5}]}]}